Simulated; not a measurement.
{"material": "amorphous Ga₁₀Ge₅Sb₅Te₈₀", "family": "chalcogenide glasses", "design": {"Ge": 5, "As": 0, "Sb": 5, "Si": 0, "Ga": 10, "chalcogens": {"Te": 100}}, "nominal_atomic_percent": {"Ga": 10, "Ge": 5, "Sb": 5, "Te": 80.0}, "method": "One small cell of this glass, which a learned potential quenched from the melt. r²SCAN-D3 in the DFT code relaxed the atoms without spin, in a cell whose volume the potential had set, and HSE06 was run on the result. A gap lies between a cell's highest filled and lowest empty levels at Γ. The gap without tail states leaves about four orbitals per hundred atoms out of each band. The formation energy is from the elements' crystals, with no correction. The quench is many orders of magnitude faster than any real melt's, and the glass has no hydrogen or pores, so a deposited film may be denser or lighter. This composition may crystallise or unmix when it is really melted. In tests r²SCAN-D3 lowered the potential's resting cells by 20 to 75 meV/atom, so the potential's structures are approximate.", "check_against_measurements": "None of these values has been checked against measurements.", "atoms_in_the_cell": {"Ga": 8, "Ge": 4, "Sb": 4, "Te": 64}, "shows_crystalline_order": false, "formation_energy_ev_per_atom": -0.021, "r2scan_gap_ev": 0.135, "r2scan_gap_without_tail_states_ev": 0.932, "hse06_gap_ev": 0.271, "hse06_gap_without_tail_states_ev": 1.249, "relaxation": {"converged": true, "steps": 45, "energy_change_ev": -3.012, "largest_force_left_ev_per_angstrom": 0.038}, "structure_from_the_learned_potential": {"cubic_cell_side_angstrom": 14.128, "positions_angstrom": {"Ga": [[5.208, 1.865, 0.336], [8.084, 11.306, 11.213], [7.18, 13.502, 8.877], [3.099, 3.917, 11.913], [13.755, 11.746, 5.892], [12.943, 5.639, 5.59], [11.27, 6.321, 12.292], [2.362, 10.659, 3.582]], "Ge": [[6.576, 2.242, 6.474], [1.177, 12.018, 9.523], [4.486, 12.188, 1.5], [0.576, 0.701, 12.084]], "Sb": [[9.313, 6.375, 9.094], [7.492, 5.041, 13.032], [8.495, 0.814, 12.186], [13.736, 7.231, 9.44]], "Te": [[7.585, 3.321, 8.628], [6.539, 10.174, 4.605], [5.645, 2.961, 12.036], [3.172, 9.936, 1.177], [12.503, 9.648, 6.978], [1.979, 11.856, 7.072], [2.025, 0.674, 3.687], [12.278, 5.173, 8.109], [4.543, 10.112, 10.58], [12.52, 1.58, 10.998], [13.775, 5.766, 11.859], [9.256, 0.997, 9.065], [8.118, 10.996, 8.535], [4.084, 12.716, 4.079], [12.689, 12.087, 9.579], [12.072, 0.788, 1.655], [4.219, 3.667, 1.995], [5.342, 10.212, 7.923], [10.869, 8.34, 10.555], [11.346, 2.302, 13.498], [2.063, 1.624, 6.281], [11.381, 9.086, 1.008], [8.564, 1.765, 4.859], [6.232, 13.241, 11.371], [10.004, 12.592, 12.425], [7.617, 0.87, 1.02], [12.231, 13.888, 5.967], [8.602, 3.656, 1.192], [1.415, 2.733, 13.56], [1.855, 6.936, 3.414], [5.279, 0.143, 7.288], [3.336, 6.46, 12.512], [1.817, 9.801, 10.799], [12.479, 8.087, 4.725], [6.96, 11.861, 0.812], [6.8, 7.038, 10.371], [5.496, 5.481, 8.053], [5.312, 7.669, 4.382], [7.486, 6.283, 3.008], [8.969, 9.556, 3.222], [2.203, 3.62, 9.445], [0.192, 12.683, 13.599], [13.684, 1.475, 7.542], [8.021, 13.156, 4.979], [8.912, 5.549, 5.285], [2.783, 8.956, 5.573], [3.411, 14.105, 0.167], [4.913, 4.062, 5.643], [8.213, 8.897, 12.39], [4.906, 6.061, 0.664], [0.279, 6.001, 1.233], [8.815, 7.94, 6.716], [1.35, 4.94, 5.219], [14.023, 11.346, 3.329], [2.391, 0.068, 10.324], [2.394, 6.279, 8.784], [14.072, 8.625, 0.34], [12.861, 10.812, 12.074], [6.206, 9.133, 0.252], [11.532, 4.066, 4.011], [13.698, 2.646, 2.885], [10.275, 11.951, 3.889], [9.849, 4.284, 11.348], [10.361, 6.546, 0.624]]}}, "structure_relaxed_by_dft": {"cubic_cell_side_angstrom": 14.128, "positions_angstrom": {"Ga": [[5.19, 1.887, 0.409], [7.893, 11.195, 11.52], [7.269, 13.326, 9.03], [3.078, 3.851, 11.864], [13.764, 11.719, 5.831], [12.863, 5.837, 5.526], [10.976, 6.221, 12.267], [2.553, 10.633, 3.752]], "Ge": [[6.554, 2.079, 6.614], [1.009, 12.092, 9.427], [4.697, 12.173, 1.535], [0.369, 0.816, 12.099]], "Sb": [[9.135, 6.415, 8.96], [7.36, 5.086, 12.875], [8.48, 0.71, 12.306], [13.424, 7.134, 9.574]], "Te": [[7.75, 3.068, 8.678], [6.686, 10.002, 4.399], [5.6, 2.867, 12.084], [3.579, 9.775, 1.46], [12.673, 9.592, 6.947], [2.029, 12.15, 6.954], [2.556, 0.758, 3.562], [12.191, 5.156, 7.994], [4.487, 10.536, 9.948], [12.458, 1.721, 10.881], [13.489, 5.662, 11.949], [9.303, 0.821, 8.835], [8.069, 10.829, 8.831], [4.346, 12.657, 4.133], [12.526, 12.006, 9.53], [12.54, 1.028, 1.522], [4.071, 3.684, 1.933], [5.272, 9.942, 7.297], [10.512, 8.249, 10.589], [11.276, 2.476, 13.417], [1.977, 1.092, 6.463], [11.441, 9.783, 0.471], [8.041, 1.389, 4.577], [6.18, 13.264, 11.496], [9.966, 12.473, 12.487], [7.593, 0.964, 0.978], [11.992, 13.528, 6.454], [9.046, 4.073, 1.06], [1.52, 2.641, 13.622], [1.936, 6.657, 3.2], [5.4, 14.004, 7.354], [3.313, 6.447, 12.25], [1.924, 9.888, 10.552], [12.736, 8.258, 4.534], [7.273, 12.098, 1.068], [6.411, 6.561, 10.063], [5.526, 6.208, 7.192], [5.394, 7.457, 4.418], [7.33, 5.794, 3.23], [9.793, 9.366, 2.878], [2.205, 3.654, 9.422], [13.652, 12.984, 13.72], [13.459, 1.735, 6.833], [8.089, 12.734, 5.261], [8.987, 5.399, 5.451], [2.652, 9.304, 6.157], [3.324, 14.114, 0.418], [4.657, 3.8, 6.1], [7.229, 8.866, 12.553], [4.874, 5.975, 0.609], [0.288, 6.21, 1.008], [9.015, 7.975, 6.529], [1.314, 5.291, 5.536], [0.184, 11.662, 3.333], [2.226, 0.099, 10.404], [2.269, 6.456, 9.301], [14.074, 8.971, 0.841], [13.185, 10.681, 11.959], [7.163, 9.227, 1.18], [11.582, 4.181, 3.943], [13.957, 2.925, 2.947], [10.464, 11.902, 3.974], [9.653, 4.152, 11.259], [10.234, 6.573, 0.612]]}}, "run_times": ["a learned potential's quench at 0.5 K/ps in LAMMPS, 4 melts to a run, 4 runs (400 atoms): 4,066 to 5,079 s each on 4 vCPUs (Intel Xeon).", "a learned potential's quench of 6 small cells in LAMMPS (80 atoms): 206 s on 4 vCPUs (AMD EPYC).", "r²SCAN-D3 relaxation, 6 runs (80 atoms): 283 to 1,072 s each on 16 vCPUs (AMD EPYC, Intel Xeon).", "r²SCAN-D3 single point, 6 runs (80 atoms): 10 to 24 s each on 16 vCPUs (AMD EPYC, Intel Xeon).", "HSE06 single point, 6 runs (80 atoms): 31 to 56 s each on 16 vCPUs (AMD EPYC, Intel Xeon)."]}